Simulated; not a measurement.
{"material": "C2/c Nb₂O₅(100) on F-43m BAs(110)", "family": "junctions of semiconductors and insulators", "design": {"substrate": "BAs", "film": "Nb2O5", "fit": 1}, "method": "One abrupt interface between two stoichiometric slabs in vacuum, at 0 K, with the film strained to the substrate. Indices are on the axes of each space group's standard setting. Each crystal was relaxed beforehand in r²SCAN+rVV10 in VASP. The learned potential PET-MAD ranked its faces and endings, and with D3 chose the arrangement, and but for magnetic metals and some other magnets set the film's thinning and inner displacements and each slab's far face, which DFT holds as they are. r²SCAN+rVV10 in our DFT code (PAW, 480 eV, dipole correction) relaxed up to 6 Å on each side of the interface, and the same atoms of each slab alone, for up to three pairs of endings. The values are those of the pair with the highest work of separation less the cost of its two cuts, which is the potential's less what the bare slabs gain in DFT. Band edges are those of the unstrained bulk crystals in HSE06, plus any spin–orbit shift from r²SCAN in VASP, lined up by the atoms' potentials in each slab's middle, and followed to the interface along any field there.", "check_against_measurements": {"summary": "The valence offsets were compared with published measurements on 103 pairs, whatever face was measured, and the conduction offsets on 40, many of them derived from measured gaps. They were 0.91 and 0.93 eV off (root mean square). Half of the valence offsets were within 0.38 eV, but 19 missed by over 1 eV, and the worst by 3.9 eV. Sorted afterwards, those with a face that is said to be made neutral by a partly filled plane, or with a warning of a field, did no better than predicting no change, and those with a gap of over 6 eV were about 1.2 eV off. The work and the dipole are unchecked. About a fifth of the library was added after this comparison: most of its magnets, ordered alloys and semimetals, every crystal of over 24 atoms, and those with Pr, Nd or a noble gas.", "properties": {"valence offset": {"bar": "missed, with a mean error in a change of 0.92 eV, against a bar of 0.35 and 1.76 for predicting no change", "least_change_taken_as_resolved": "0.95 eV"}, "conduction offset": {"bar": "missed, with a mean error in a change of 0.70 eV, against a bar of 0.35 and 1.42 for predicting no change", "least_change_taken_as_resolved": "0.95 eV"}}}, "known_limit": "Our DFT code often warns that a k-mesh, which is shifted off Γ, lacks the crystal's symmetry. For 107 bulk crystals with that warning, the HSE06 gaps were within 0.1 eV of VASP's. Its effect on the slabs is untested.", "warnings": ["Nothing tests how far the two crystals would react in time, or whether this interface could be grown. Other faces, endings or oxygen contents can give very different values."], "caution": "Some of these results are doubtful; see the notes after them.", "substrate": {"formula": "BAs", "space_group": "F-43m", "lattice_lengths_A": [4.78, 4.78, 4.78], "face": "(110)", "cells_in_the_ending": 1, "outer_planes_before_relaxing": "BAs, BAs at 1.7 Å", "on_the_relaxed_bare_face": "each element's outermost atom lies at a depth of 0.0 Å for As and 0.5 Å for B", "hse06_gap_eV": 1.75, "r2scan_rvv10_gap_without_spin_orbit_coupling_eV": 1.34, "spin_orbit_coupling_included": true, "bare_ionisation_energy_eV": 5.45, "bare_electron_affinity_eV": 3.69}, "film": {"formula": "Nb2O5", "space_group": "C2/c", "lattice_lengths_A": [12.77, 4.868, 5.545], "face": "(100)", "cells_in_the_ending": 1, "outer_planes_before_relaxing": "O₂, Nb₂ at 0.8 Å, O₂ at 1.2 Å, O₂ at 2.5 Å", "on_the_relaxed_bare_face": "each element's outermost atom lies at a depth of 0.0 Å for O and 0.8 Å for Nb", "note": "The lattice lengths are the unstrained crystal's, and the bare levels the strained film's.", "hse06_gap_eV": 4.11, "r2scan_rvv10_gap_without_spin_orbit_coupling_eV": 3.09, "spin_orbit_coupling_included": true, "bare_ionisation_energy_eV": 8.74, "bare_electron_affinity_eV": 4.63}, "fit": "3 cells of Nb₂O₅(100) on 5 of BAs(110), with [010] along [001], in 80.8 Å² and 266 atoms; the film is strained by +1.6% and −1.8% in the plane and +0.1% along its normal", "values": {"valence_offset_eV": -3.55, "conduction_offset_eV": -1.2, "work_of_separation_J_per_m2": 1.45, "shortest_distance_across_A": 1.43, "interface_dipole_eV": -0.26, "alignment": "staggered (type II), with the lower conduction edge in Nb₂O₅ and the higher valence edge in BAs"}, "standard_errors": {}, "definitions": {"valence_offset_eV": "The film's valence edge less the substrate's.", "conduction_offset_eV": "The film's conduction edge less the substrate's.", "work_of_separation_J_per_m2": "The energy to part the interface into two relaxed slabs, with the film still strained.", "shortest_distance_across_A": "The shortest distance between an atom of the substrate and one of the film.", "interface_dipole_eV": "How far joining raises the film's levels against the substrate's, from where a common vacuum level puts them."}, "search": ["the learned potential PET-MAD, with D3's dispersion, relaxed 32 placings, and has a work of separation of 1.67 J/m² for this one", "BAs ends, before relaxing and in one cell of its face, in BAs, BAs at 1.7 Å", "Nb₂O₅ ends, before relaxing and in one cell of its face, in O₂, Nb₂ at 0.8 Å, O₂ at 1.2 Å, O₂ at 2.5 Å"], "other_endings": [], "bonding": "shortest distance across 1.43 Å (O–B, the film's atom first); contacts within 1.17 times their covalent radii and 0.7 Å of both atoms' shortest: O–B 6.2 per nm² at 1.43–1.49 Å, Nb–As 6.2 per nm² at 2.59–2.84 Å", "structure": {"cell_A": [[0.0, 4.78, 0.0], [-16.901, 0.0, 0.0], [0.0, 0.0, 56.0]], "symbols": "B As B As B As B As B As B As B As B As B As B As B As B As B As B As B As B As B As B As B As B As B As B As B As B As B As B As B As B As B As B As B As B As B As B As B As B As B As B As B As B As B As B As B As B As B As B As B As B As B As B As B As B As B As B As B As B As B As B As B As B As B As B As B As B As B As B As B As B As B As B As O O Nb Nb O O O O O O Nb Nb O O O O Nb Nb O O O O O O Nb Nb O O O O Nb Nb O O O O O O Nb Nb O O O O Nb Nb O O O O O O Nb Nb O O O O Nb Nb O O O O O O Nb Nb O O O O Nb Nb O O O O O O Nb Nb O O O O Nb Nb O O O O O O Nb Nb O O O O Nb Nb O O O O O O Nb Nb O O O O Nb Nb O O O O O O Nb Nb O O", "substrate_atoms": 140, "positions_from_the_learned_potential_A": [[-11.83, 2.12, 7.93], [-13.52, 1.12, 7.41], [-13.52, 4.78, 9.23], [-11.83, 3.61, 9.25], [-11.83, 2.38, 10.95], [-13.52, 1.19, 10.93], [-13.52, 0.0, 12.63], [-11.83, 3.59, 12.63], [-11.83, 2.39, 14.32], [-13.52, 1.2, 14.32], [-13.52, 0.0, 16.01], [-11.83, 3.59, 16.01], [-11.83, 2.39, 17.7], [-13.52, 1.2, 17.7], [-13.52, 4.78, 19.39], [-11.83, 3.59, 19.39], [-11.83, 2.39, 21.08], [-13.52, 1.2, 21.08], [-13.52, 0.0, 22.77], [-11.83, 3.59, 22.77], [-11.83, 2.39, 24.46], [-13.52, 1.2, 24.46], [-13.52, 0.01, 26.19], [-11.84, 3.58, 26.18], [-11.86, 2.44, 27.95], [-13.57, 1.22, 27.89], [-13.84, 0.0, 29.59], [-11.84, 3.71, 29.58], [-8.45, 2.12, 7.93], [-10.14, 1.12, 7.41], [-10.14, 4.78, 9.23], [-8.45, 3.61, 9.25], [-8.45, 2.38, 10.95], [-10.14, 1.19, 10.93], [-10.14, 0.0, 12.63], [-8.45, 3.59, 12.63], [-8.45, 2.39, 14.32], [-10.14, 1.2, 14.32], [-10.14, 0.0, 16.01], [-8.45, 3.59, 16.01], [-8.45, 2.39, 17.7], [-10.14, 1.2, 17.7], [-10.14, 4.78, 19.39], [-8.45, 3.59, 19.39], [-8.45, 2.39, 21.08], [-10.14, 1.2, 21.08], [-10.14, 0.0, 22.77], [-8.45, 3.59, 22.77], [-8.45, 2.39, 24.46], [-10.14, 1.2, 24.46], [-10.15, 0.03, 26.21], [-8.45, 3.59, 26.14], [-8.37, 2.37, 27.81], [-10.12, 1.25, 27.92], [-9.94, 0.03, 29.61], [-8.31, 3.58, 29.4], [-5.07, 2.12, 7.93], [-6.76, 1.12, 7.41], [-6.76, 4.78, 9.23], [-5.07, 3.61, 9.25], [-5.07, 2.38, 10.95], [-6.76, 1.19, 10.93], [-6.76, 0.0, 12.63], [-5.07, 3.59, 12.63], [-5.07, 2.39, 14.32], [-6.76, 1.2, 14.32], [-6.76, 0.0, 16.01], [-5.07, 3.59, 16.01], [-5.07, 2.39, 17.7], [-6.76, 1.2, 17.7], [-6.76, 4.78, 19.39], [-5.07, 3.59, 19.39], [-5.07, 2.39, 21.08], [-6.76, 1.2, 21.08], [-6.76, 0.0, 22.77], [-5.07, 3.59, 22.77], [-5.07, 2.39, 24.46], [-6.76, 1.2, 24.46], [-6.75, 4.77, 26.13], [-5.06, 3.59, 26.1], [-5.03, 2.38, 27.73], [-6.69, 1.2, 27.78], [-6.56, 0.03, 29.49], [-4.99, 3.43, 29.44], [-1.69, 2.12, 7.93], [-3.38, 1.12, 7.41], [-3.38, 4.78, 9.23], [-1.69, 3.61, 9.25], [-1.69, 2.38, 10.95], [-3.38, 1.19, 10.93], [-3.38, 0.0, 12.63], [-1.69, 3.59, 12.63], [-1.69, 2.39, 14.32], [-3.38, 1.2, 14.32], [-3.38, 0.0, 16.01], [-1.69, 3.59, 16.01], [-1.69, 2.39, 17.7], [-3.38, 1.2, 17.7], [-3.38, 4.78, 19.39], [-1.69, 3.59, 19.39], [-1.69, 2.39, 21.08], [-3.38, 1.2, 21.08], [-3.38, 0.0, 22.77], [-1.69, 3.59, 22.77], [-1.69, 2.39, 24.46], [-3.38, 1.2, 24.46], [-3.38, 4.76, 26.12], [-1.69, 3.58, 26.11], [-1.71, 2.33, 27.76], [-3.39, 1.18, 27.77], [-3.39, 4.75, 29.47], [-1.74, 3.54, 29.35], [-15.21, 2.12, 7.93], [-0.0, 1.12, 7.41], [-0.0, 4.78, 9.23], [-15.21, 3.61, 9.25], [-15.21, 2.38, 10.95], [-16.9, 1.19, 10.93], [0.0, 0.0, 12.63], [-15.21, 3.59, 12.63], [-15.21, 2.39, 14.32], [0.0, 1.2, 14.32], [0.0, 0.0, 16.01], [-15.21, 3.59, 16.01], [-15.21, 2.39, 17.7], [0.0, 1.2, 17.7], [0.0, 4.78, 19.39], [-15.21, 3.59, 19.39], [-15.21, 2.39, 21.08], [0.0, 1.2, 21.08], [0.0, 0.0, 22.77], [-15.21, 3.59, 22.77], [-15.21, 2.39, 24.46], [0.0, 1.2, 24.46], [-0.01, 4.76, 26.13], [-15.21, 3.59, 26.12], [-15.27, 2.37, 27.75], [-0.02, 1.18, 27.78], [-0.09, 4.76, 29.49], [-15.38, 3.41, 29.47], [-15.07, 0.54, 48.59], [-0.99, 0.83, 48.59], [-16.71, 4.43, 47.77], [-2.62, 1.75, 47.77], [-1.2, 3.17, 47.73], [-15.29, 2.98, 47.73], [-2.51, 1.16, 45.98], [-16.59, 0.23, 45.98], [-0.61, 2.82, 44.66], [-14.7, 3.35, 44.66], [-2.07, 1.86, 44.25], [-16.16, 4.31, 44.25], [-15.26, 1.04, 43.43], [-1.17, 0.35, 43.43], [-2.25, 2.74, 42.35], [-16.34, 3.43, 42.35], [-15.44, 1.92, 41.53], [-1.35, 4.24, 41.52], [-0.01, 0.98, 41.13], [-2.82, 0.42, 41.14], [-0.86, 3.56, 39.81], [-14.96, 2.61, 39.81], [-15.82, 0.42, 38.48], [-1.74, 0.97, 38.47], [-0.39, 4.25, 38.08], [-3.21, 1.93, 38.09], [-2.3, 3.43, 37.26], [-16.38, 2.74, 37.26], [-0.56, 0.36, 36.13], [-3.39, 1.02, 36.13], [-2.47, 4.31, 35.36], [-16.56, 1.84, 35.3], [-15.24, 3.35, 34.92], [-1.12, 2.81, 34.91], [-16.08, 1.18, 33.51], [-2.03, 0.22, 33.55], [-3.08, 2.99, 32.08], [-0.18, 3.15, 32.12], [-15.56, 1.88, 31.8], [-1.55, 4.3, 31.87], [-0.23, 0.69, 30.78], [-14.29, 0.64, 30.83], [-9.44, 0.54, 48.59], [-12.26, 0.83, 48.59], [-11.07, 4.43, 47.77], [-13.89, 1.75, 47.77], [-12.47, 3.17, 47.73], [-9.66, 2.98, 47.73], [-13.78, 1.16, 45.98], [-10.96, 0.23, 45.98], [-11.88, 2.82, 44.66], [-9.07, 3.35, 44.66], [-13.34, 1.86, 44.25], [-10.53, 4.31, 44.25], [-9.62, 1.04, 43.43], [-12.44, 0.35, 43.43], [-13.52, 2.74, 42.35], [-10.71, 3.43, 42.35], [-9.81, 1.92, 41.53], [-12.61, 4.24, 41.52], [-11.28, 0.98, 41.13], [-14.09, 0.42, 41.14], [-12.13, 3.56, 39.81], [-9.32, 2.61, 39.81], [-10.19, 0.42, 38.48], [-13.01, 0.97, 38.47], [-11.66, 4.25, 38.08], [-14.48, 1.93, 38.09], [-13.57, 3.43, 37.26], [-10.75, 2.74, 37.26], [-11.85, 0.35, 36.2], [-14.68, 1.04, 36.18], [-13.79, 4.29, 35.43], [-10.97, 1.89, 35.47], [-9.57, 3.32, 34.98], [-12.42, 2.81, 34.97], [-10.41, 1.02, 33.8], [-13.32, 0.34, 33.74], [-14.16, 3.0, 32.19], [-11.24, 3.49, 32.56], [-10.28, 1.86, 32.19], [-12.77, 4.42, 32.1], [-11.94, 1.2, 31.45], [-9.51, 0.62, 30.87], [-3.8, 0.54, 48.59], [-6.63, 0.83, 48.59], [-5.44, 4.43, 47.77], [-8.26, 1.75, 47.77], [-6.84, 3.17, 47.73], [-4.02, 2.98, 47.73], [-8.14, 1.16, 45.98], [-5.33, 0.23, 45.98], [-6.25, 2.82, 44.66], [-3.43, 3.35, 44.66], [-7.71, 1.86, 44.25], [-4.89, 4.31, 44.25], [-3.99, 1.04, 43.43], [-6.8, 0.35, 43.43], [-7.88, 2.74, 42.35], [-5.07, 3.43, 42.35], [-4.17, 1.92, 41.53], [-6.98, 4.24, 41.52], [-5.64, 0.98, 41.13], [-8.46, 0.42, 41.14], [-6.49, 3.56, 39.81], [-3.69, 2.61, 39.81], [-4.55, 0.42, 38.48], [-7.38, 0.97, 38.47], [-6.02, 4.25, 38.08], [-8.85, 1.93, 38.09], [-7.94, 3.43, 37.26], [-5.12, 2.74, 37.26], [-6.2, 0.38, 36.14], [-9.02, 1.02, 36.2], [-8.12, 4.31, 35.39], [-5.28, 1.86, 35.31], [-3.93, 3.34, 34.92], [-6.75, 2.85, 34.93], [-4.9, 1.21, 33.48], [-7.76, 0.29, 33.59], [-8.65, 2.81, 32.25], [-5.94, 3.28, 32.19], [-4.52, 1.95, 31.77], [-7.45, 4.26, 31.95], [-6.44, 0.76, 30.76], [-3.36, 0.64, 30.77]], "relaxed_positions_A": [[-11.83, 2.12, 7.93], [-13.52, 1.12, 7.41], [-13.52, 4.78, 9.23], [-11.83, 3.61, 9.25], [-11.83, 2.38, 10.95], [-13.52, 1.19, 10.93], [-13.52, 0.0, 12.63], [-11.83, 3.59, 12.63], [-11.83, 2.39, 14.32], [-13.52, 1.2, 14.32], [-13.52, 0.0, 16.01], [-11.83, 3.59, 16.01], [-11.83, 2.39, 17.7], [-13.52, 1.2, 17.7], [-13.52, 4.78, 19.39], [-11.83, 3.59, 19.39], [-11.83, 2.39, 21.08], [-13.52, 1.2, 21.08], [-13.52, 0.0, 22.77], [-11.83, 3.59, 22.77], [-11.83, 2.39, 24.46], [-13.52, 1.2, 24.46], [-13.53, 0.01, 26.18], [-11.84, 3.59, 26.18], [-11.86, 2.45, 27.93], [-13.57, 1.21, 27.89], [-13.84, 0.01, 29.61], [-11.81, 3.7, 29.61], [-8.45, 2.12, 7.93], [-10.14, 1.12, 7.41], [-10.14, 4.78, 9.23], [-8.45, 3.61, 9.25], [-8.45, 2.38, 10.95], [-10.14, 1.19, 10.93], [-10.14, 0.0, 12.63], [-8.45, 3.59, 12.63], [-8.45, 2.39, 14.32], [-10.14, 1.2, 14.32], [-10.14, 0.0, 16.01], [-8.45, 3.59, 16.01], [-8.45, 2.39, 17.7], [-10.14, 1.2, 17.7], [-10.14, 4.78, 19.39], [-8.45, 3.59, 19.39], [-8.45, 2.39, 21.08], [-10.14, 1.2, 21.08], [-10.14, 0.0, 22.77], [-8.45, 3.59, 22.77], [-8.45, 2.39, 24.46], [-10.14, 1.2, 24.46], [-10.15, 0.02, 26.19], [-8.44, 3.6, 26.15], [-8.39, 2.39, 27.83], [-10.12, 1.26, 27.88], [-9.96, 0.1, 29.59], [-8.36, 3.6, 29.47], [-5.07, 2.12, 7.93], [-6.76, 1.12, 7.41], [-6.76, 4.78, 9.23], [-5.07, 3.61, 9.25], [-5.07, 2.38, 10.95], [-6.76, 1.19, 10.93], [-6.76, 0.0, 12.63], [-5.07, 3.59, 12.63], [-5.07, 2.39, 14.32], [-6.76, 1.2, 14.32], [-6.76, 0.0, 16.01], [-5.07, 3.59, 16.01], [-5.07, 2.39, 17.7], [-6.76, 1.2, 17.7], [-6.76, 4.78, 19.39], [-5.07, 3.59, 19.39], [-5.07, 2.39, 21.08], [-6.76, 1.2, 21.08], [-6.76, 0.0, 22.77], [-5.07, 3.59, 22.77], [-5.07, 2.39, 24.46], [-6.76, 1.2, 24.46], [-6.75, 4.78, 26.14], [-5.07, 3.59, 26.11], [-5.04, 2.39, 27.75], [-6.71, 1.2, 27.81], [-6.62, 0.03, 29.52], [-5.01, 3.45, 29.47], [-1.69, 2.12, 7.93], [-3.38, 1.12, 7.41], [-3.38, 4.78, 9.23], [-1.69, 3.61, 9.25], [-1.69, 2.38, 10.95], [-3.38, 1.19, 10.93], [-3.38, 0.0, 12.63], [-1.69, 3.59, 12.63], [-1.69, 2.39, 14.32], [-3.38, 1.2, 14.32], [-3.38, 0.0, 16.01], [-1.69, 3.59, 16.01], [-1.69, 2.39, 17.7], [-3.38, 1.2, 17.7], [-3.38, 4.78, 19.39], [-1.69, 3.59, 19.39], [-1.69, 2.39, 21.08], [-3.38, 1.2, 21.08], [-3.38, 0.0, 22.77], [-1.69, 3.59, 22.77], [-1.69, 2.39, 24.46], [-3.38, 1.2, 24.46], [-3.38, 4.77, 26.12], [-1.7, 3.58, 26.12], [-1.71, 2.34, 27.77], [-3.4, 1.18, 27.78], [-3.41, 4.77, 29.49], [-1.76, 3.55, 29.4], [-15.21, 2.12, 7.93], [-0.0, 1.12, 7.41], [-0.0, 4.78, 9.23], [-15.21, 3.61, 9.25], [-15.21, 2.38, 10.95], [-16.9, 1.19, 10.93], [0.0, 0.0, 12.63], [-15.21, 3.59, 12.63], [-15.21, 2.39, 14.32], [0.0, 1.2, 14.32], [0.0, 0.0, 16.01], [-15.21, 3.59, 16.01], [-15.21, 2.39, 17.7], [0.0, 1.2, 17.7], [0.0, 4.78, 19.39], [-15.21, 3.59, 19.39], [-15.21, 2.39, 21.08], [0.0, 1.2, 21.08], [0.0, 0.0, 22.77], [-15.21, 3.59, 22.77], [-15.21, 2.39, 24.46], [0.0, 1.2, 24.46], [-0.02, 4.76, 26.13], [-15.22, 3.59, 26.13], [-15.27, 2.36, 27.78], [-0.04, 1.16, 27.8], [-0.07, 4.78, 29.53], [-15.39, 3.43, 29.49], [-15.06, 0.53, 48.62], [-0.98, 0.82, 48.63], [-16.7, 4.42, 47.8], [-2.62, 1.74, 47.8], [-1.2, 3.17, 47.76], [-15.28, 2.98, 47.77], [-2.5, 1.15, 46.01], [-16.59, 0.22, 46.02], [-0.61, 2.81, 44.69], [-14.69, 3.34, 44.69], [-2.07, 1.85, 44.28], [-16.15, 4.3, 44.28], [-15.25, 1.03, 43.46], [-1.16, 0.35, 43.46], [-2.24, 2.73, 42.38], [-16.33, 3.42, 42.39], [-15.43, 1.91, 41.56], [-1.34, 4.23, 41.56], [0.0, 0.97, 41.16], [-2.81, 0.41, 41.18], [-0.85, 3.55, 39.84], [-14.95, 2.61, 39.84], [-15.81, 0.41, 38.51], [-1.73, 0.96, 38.5], [-0.38, 4.25, 38.11], [-3.21, 1.93, 38.12], [-2.3, 3.42, 37.29], [-16.38, 2.74, 37.29], [-0.56, 0.35, 36.18], [-3.38, 1.02, 36.18], [-2.43, 4.32, 35.35], [-16.53, 1.83, 35.31], [-15.23, 3.35, 34.96], [-1.11, 2.81, 34.96], [-16.06, 1.19, 33.56], [-1.99, 0.22, 33.58], [-3.06, 3.04, 32.19], [-0.17, 3.15, 32.17], [-15.49, 1.86, 31.81], [-1.48, 4.31, 31.86], [-0.16, 0.75, 30.81], [-14.28, 0.72, 30.8], [-9.43, 0.53, 48.62], [-12.25, 0.82, 48.63], [-11.06, 4.42, 47.8], [-13.88, 1.74, 47.8], [-12.46, 3.17, 47.76], [-9.65, 2.98, 47.77], [-13.77, 1.15, 46.01], [-10.95, 0.22, 46.02], [-11.87, 2.81, 44.69], [-9.06, 3.34, 44.69], [-13.33, 1.85, 44.28], [-10.52, 4.3, 44.28], [-9.61, 1.03, 43.46], [-12.43, 0.35, 43.46], [-13.51, 2.73, 42.38], [-10.7, 3.42, 42.39], [-9.8, 1.91, 41.56], [-12.61, 4.23, 41.56], [-11.27, 0.97, 41.16], [-14.08, 0.41, 41.18], [-12.12, 3.55, 39.84], [-9.32, 2.61, 39.84], [-10.18, 0.41, 38.51], [-13.0, 0.96, 38.5], [-11.65, 4.25, 38.11], [-14.47, 1.93, 38.12], [-13.56, 3.42, 37.29], [-10.74, 2.74, 37.29], [-11.83, 0.34, 36.24], [-14.67, 1.04, 36.22], [-13.76, 4.31, 35.41], [-10.94, 1.86, 35.47], [-9.55, 3.33, 35.04], [-12.41, 2.79, 35.02], [-10.36, 1.07, 33.81], [-13.28, 0.27, 33.76], [-14.19, 3.07, 32.21], [-11.18, 3.55, 32.71], [-10.24, 1.96, 32.18], [-12.69, 4.39, 32.02], [-11.98, 1.25, 31.6], [-9.61, 0.76, 30.81], [-3.8, 0.53, 48.62], [-6.62, 0.82, 48.63], [-5.43, 4.42, 47.8], [-8.25, 1.74, 47.8], [-6.83, 3.17, 47.76], [-4.02, 2.98, 47.77], [-8.14, 1.15, 46.01], [-5.32, 0.22, 46.02], [-6.24, 2.81, 44.69], [-3.42, 3.34, 44.69], [-7.7, 1.85, 44.28], [-4.89, 4.3, 44.28], [-3.98, 1.03, 43.46], [-6.79, 0.35, 43.46], [-7.88, 2.73, 42.38], [-5.07, 3.42, 42.39], [-4.16, 1.91, 41.56], [-6.97, 4.23, 41.56], [-5.63, 0.97, 41.16], [-8.45, 0.41, 41.18], [-6.48, 3.55, 39.84], [-3.68, 2.61, 39.84], [-4.54, 0.41, 38.51], [-7.37, 0.96, 38.5], [-6.02, 4.25, 38.11], [-8.84, 1.93, 38.12], [-7.93, 3.42, 37.29], [-5.11, 2.74, 37.29], [-6.18, 0.37, 36.2], [-9.01, 1.02, 36.25], [-8.09, 4.32, 35.42], [-5.25, 1.84, 35.32], [-3.9, 3.33, 34.96], [-6.72, 2.85, 34.98], [-4.87, 1.17, 33.55], [-7.7, 0.32, 33.68], [-8.56, 2.8, 32.39], [-5.85, 3.27, 32.32], [-4.44, 1.97, 31.83], [-7.36, 4.22, 32.06], [-6.54, 0.73, 30.81], [-3.38, 0.7, 30.77]], "largest_force_eV_per_A": 0.056}, "notes_on_the_results": {"warnings": ["The crystals have begun to react or mix, and the values include that. These atoms have lost at least half of their shortest bonds to their own crystal, and are bonded to the other: 1 O of Nb₂O₅ (from Nb to B)."]}, "run_times": ["structure search with the learned potential PET-MAD and D3 (266 atoms): 560 s on 16 vCPUs (AMD EPYC).", "r²SCAN+rVV10 potentials and edges of a bulk crystal in our DFT code, 2 runs (2 to 14 atoms): 4 to 8 s each on 16 vCPUs (AMD EPYC, Intel Xeon).", "HSE06 band edges of a bulk crystal in our DFT code, 2 runs (2 to 14 atoms): 8 to 19 s each on 16 vCPUs (Intel Xeon).", "r²SCAN+rVV10 relaxation of a slab in our DFT code, 3 runs (126 to 266 atoms): 212 to 1,878 s each on 16 vCPUs (AMD EPYC, Intel Xeon).", "r²SCAN+rVV10 single point of a slab in our DFT code, 3 runs (126 to 266 atoms): 109 to 719 s each on 16 vCPUs (AMD EPYC, Intel Xeon)."]}